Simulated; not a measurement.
{"material": "Fm-3m Cs₂PtCl₆(110) on Pnma Sb₂Se₃(100)", "family": "junctions of semiconductors and insulators", "design": {"substrate": "Sb2Se3", "film": "Cs2PtCl6", "fit": 1}, "method": "One abrupt interface between two stoichiometric slabs in vacuum, at 0 K, with the film strained to the substrate. Indices are on the axes of each space group's standard setting. Each crystal was relaxed beforehand in r²SCAN+rVV10 in VASP. The learned potential PET-MAD ranked its faces and endings, and with D3 chose the arrangement, and but for magnetic metals and some other magnets set the film's thinning and inner displacements and each slab's far face, which DFT holds as they are. r²SCAN+rVV10 in our DFT code (PAW, 480 eV, dipole correction) relaxed up to 6 Å on each side of the interface, and the same atoms of each slab alone, for up to three pairs of endings. The values are those of the pair with the highest work of separation less the cost of its two cuts, which is the potential's less what the bare slabs gain in DFT. Band edges are those of the unstrained bulk crystals in HSE06, plus any spin–orbit shift from r²SCAN in VASP, lined up by the atoms' potentials in each slab's middle, and followed to the interface along any field there.", "check_against_measurements": {"summary": "The valence offsets were compared with published measurements on 103 pairs, whatever face was measured, and the conduction offsets on 40, many of them derived from measured gaps. They were 0.91 and 0.93 eV off (root mean square). Half of the valence offsets were within 0.38 eV, but 19 missed by over 1 eV, and the worst by 3.9 eV. Sorted afterwards, those with a face that is said to be made neutral by a partly filled plane, or with a warning of a field, did no better than predicting no change, and those with a gap of over 6 eV were about 1.2 eV off. The work and the dipole are unchecked. About a fifth of the library was added after this comparison: most of its magnets, ordered alloys and semimetals, every crystal of over 24 atoms, and those with Pr, Nd or a noble gas.", "properties": {"valence offset": {"bar": "missed, with a mean error in a change of 0.92 eV, against a bar of 0.35 and 1.76 for predicting no change", "least_change_taken_as_resolved": "0.95 eV"}, "conduction offset": {"bar": "missed, with a mean error in a change of 0.70 eV, against a bar of 0.35 and 1.42 for predicting no change", "least_change_taken_as_resolved": "0.95 eV"}}}, "known_limit": "Our DFT code often warns that a k-mesh, which is shifted off Γ, lacks the crystal's symmetry. For 107 bulk crystals with that warning, the HSE06 gaps were within 0.1 eV of VASP's. Its effect on the slabs is untested.", "warnings": ["Nothing tests how far the two crystals would react in time, or whether this interface could be grown. Other faces, endings or oxygen contents can give very different values."], "caution": "Some of these results are doubtful; see the notes after them.", "substrate": {"formula": "Sb2Se3", "space_group": "Pnma", "lattice_lengths_A": [11.993, 3.991, 11.636], "face": "(100)", "cells_in_the_ending": 1, "outer_planes_before_relaxing": "Se, SbSe at 0.9 Å, SbSe at 2.0 Å, SbSe at 3.0 Å", "on_the_relaxed_bare_face": "each element's outermost atom lies at a depth of 0.0 Å for Se and 0.9 Å for Sb", "hse06_gap_eV": 1.34, "r2scan_rvv10_gap_without_spin_orbit_coupling_eV": 1.12, "spin_orbit_coupling_included": true, "bare_ionisation_energy_eV": 5.47, "bare_electron_affinity_eV": 4.13}, "film": {"formula": "Cs2PtCl6", "space_group": "Fm-3m", "lattice_lengths_A": [10.153, 10.153, 10.153], "face": "(110)", "cells_in_the_ending": 1, "outer_planes_before_relaxing": "Cl₂, Cs₂PtCl₂ at 1.7 Å (the cut goes through a plane of Cl₄, and leaves it partly filled, with Cl₂)", "on_the_relaxed_bare_face": "each element's outermost atom lies at a depth of 0.0 Å for Cl, 1.6 Å for Pt and 1.7 Å for Cs", "note": "The lattice lengths are the unstrained crystal's, and the bare levels the strained film's.", "hse06_gap_eV": 3.15, "r2scan_rvv10_gap_without_spin_orbit_coupling_eV": 2.18, "spin_orbit_coupling_included": true, "bare_ionisation_energy_eV": 7.87, "bare_electron_affinity_eV": 4.71}, "fit": "2 cells of Cs₂PtCl₆(110) on 3 of Sb₂Se₃(100), with [1-12] along [010], in 139.3 Å² and 228 atoms; the film is strained by −0.8% and −3.7% in the plane and +2.1% along its normal", "values": {"valence_offset_eV": -2.25, "conduction_offset_eV": -0.44, "work_of_separation_J_per_m2": 0.16, "shortest_distance_across_A": 3.14, "interface_dipole_eV": 0.14, "alignment": "staggered (type II), with the lower conduction edge in Cs₂PtCl₆ and the higher valence edge in Sb₂Se₃"}, "standard_errors": {}, "definitions": {"valence_offset_eV": "The film's valence edge less the substrate's.", "conduction_offset_eV": "The film's conduction edge less the substrate's.", "work_of_separation_J_per_m2": "The energy to part the interface into two relaxed slabs, with the film still strained.", "shortest_distance_across_A": "The shortest distance between an atom of the substrate and one of the film.", "interface_dipole_eV": "How far joining raises the film's levels against the substrate's, from where a common vacuum level puts them."}, "search": ["the learned potential PET-MAD, with D3's dispersion, relaxed 32 placings, and has a work of separation of 0.17 J/m² for this one", "Sb₂Se₃ ends, before relaxing and in one cell of its face, in Se, SbSe at 0.9 Å, SbSe at 2.0 Å, SbSe at 3.0 Å", "Cs₂PtCl₆ ends, before relaxing and in one cell of its face, in Cl₂, Cs₂PtCl₂ at 1.7 Å (the cut goes through a plane of Cl₄, and leaves it partly filled, with Cl₂)"], "other_endings": [], "bonding": "shortest distance across 3.14 Å (Cl–Se, the film's atom first); contacts within 1.17 times their covalent radii and 0.7 Å of both atoms' shortest: none", "structure": {"cell_A": [[-11.974, 0.0, 0.0], [-3.991, -11.636, 0.0], [0.0, 0.0, 60.48]], "symbols": "Se Sb Se Se Sb Sb Se Se Sb Se Se Sb Se Se Sb Sb Se Se Sb Se Se Sb Se Se Sb Sb Se Se Sb Se Se Sb Se Se Sb Sb Se Se Sb Se Se Sb Se Se Sb Sb Se Se Sb Se Se Sb Se Se Sb Sb Se Se Sb Se Se Sb Se Se Sb Sb Se Se Sb Se Se Sb Se Se Sb Sb Se Se Sb Se Se Sb Se Se Sb Sb Se Se Sb Se Se Sb Se Se Sb Sb Se Se Sb Se Se Sb Se Se Sb Sb Se Se Sb Se Se Sb Se Se Sb Sb Se Se Sb Se Cl Cl Cs Cs Pt Cl Cl Cl Cl Cl Cl Cs Cs Pt Cl Cl Cl Cl Cl Cl Cs Cs Pt Cl Cl Cl Cl Cl Cl Cs Cs Pt Cl Cl Cl Cl Cl Cl Cs Cs Pt Cl Cl Cl Cl Cl Cl Cs Cs Pt Cl Cl Cl Cl Cl Cl Cs Cs Pt Cl Cl Cl Cl Cl Cl Cs Cs Pt Cl Cl Cl Cl Cl Cl Cs Cs Pt Cl Cl Cl Cl Cl Cl Cs Cs Pt Cl Cl Cl Cl Cl Cl Cs Cs Pt Cl Cl Cl Cl Cl Cl Cs Cs Pt Cl Cl Cl Cl", "substrate_atoms": 120, "positions_from_the_learned_potential_A": [[-10.98, -9.42, 6.84], [-8.99, -11.11, 7.71], [-8.99, -6.36, 7.66], [-10.98, -1.55, 8.84], [-10.98, -7.59, 8.9], [-8.99, -3.76, 9.82], [-8.98, -10.14, 10.09], [-10.98, -5.22, 10.92], [-10.98, -0.42, 11.16], [-8.98, -2.25, 11.99], [-10.98, -8.07, 12.94], [-8.98, -6.26, 13.72], [-8.98, -11.0, 13.94], [-10.98, -4.33, 14.83], [-10.98, -9.64, 15.11], [-8.98, -2.0, 15.82], [-8.98, -7.3, 16.11], [-10.98, -0.63, 16.99], [-10.98, -5.38, 17.21], [-8.98, -3.57, 17.99], [-10.98, -9.39, 18.94], [-8.98, -11.2, 19.72], [-8.98, -6.45, 19.93], [-10.98, -1.49, 20.82], [-10.98, -7.81, 21.1], [-8.98, -3.82, 21.82], [-8.98, -10.15, 22.1], [-10.98, -5.18, 22.99], [-10.98, -0.44, 23.2], [-8.98, -2.25, 23.98], [-10.98, -8.07, 24.91], [-8.97, -6.24, 25.76], [-9.01, -11.06, 25.97], [-11.01, -4.3, 26.79], [-10.99, -9.62, 27.07], [-8.98, -1.81, 27.84], [-9.0, -7.34, 28.1], [-10.95, -0.62, 29.17], [-10.99, -5.32, 29.15], [-8.93, -3.6, 29.89], [-6.99, -9.42, 6.84], [-5.0, -11.11, 7.71], [-5.0, -6.36, 7.66], [-6.99, -1.55, 8.84], [-6.99, -7.59, 8.9], [-4.99, -3.76, 9.82], [-4.99, -10.14, 10.09], [-6.99, -5.22, 10.92], [-6.99, -0.42, 11.16], [-4.99, -2.25, 11.99], [-6.99, -8.07, 12.94], [-4.99, -6.26, 13.72], [-4.99, -11.0, 13.94], [-6.99, -4.33, 14.83], [-6.99, -9.64, 15.11], [-4.99, -2.0, 15.82], [-4.99, -7.3, 16.11], [-6.99, -0.63, 16.99], [-6.99, -5.38, 17.21], [-4.99, -3.57, 17.99], [-6.99, -9.39, 18.94], [-4.99, -11.2, 19.72], [-4.99, -6.45, 19.93], [-6.99, -1.49, 20.82], [-6.99, -7.81, 21.1], [-4.99, -3.82, 21.82], [-4.99, -10.15, 22.1], [-6.99, -5.18, 22.99], [-6.99, -0.44, 23.2], [-4.99, -2.25, 23.98], [-7.04, -8.09, 24.91], [-5.02, -6.25, 25.75], [-5.02, -11.04, 25.99], [-6.94, -4.4, 26.82], [-7.0, -9.59, 27.1], [-5.01, -1.79, 28.0], [-5.01, -7.47, 28.04], [-7.03, -0.56, 29.19], [-7.02, -5.38, 29.23], [-5.02, -3.59, 30.08], [-14.97, -9.42, 6.84], [-12.98, -11.11, 7.71], [-12.98, -6.36, 7.66], [-2.99, -1.55, 8.84], [-3.0, -7.59, 8.9], [-12.98, -3.76, 9.82], [-12.97, -10.14, 10.09], [-3.0, -5.22, 10.92], [-3.0, -0.42, 11.16], [-1.0, -2.25, 11.99], [-2.99, -8.07, 12.94], [-12.97, -6.26, 13.72], [-12.97, -11.0, 13.94], [-2.99, -4.33, 14.83], [-14.97, -9.64, 15.11], [-1.0, -2.0, 15.82], [-12.97, -7.3, 16.11], [-2.99, -0.63, 16.99], [-2.99, -5.38, 17.21], [-12.97, -3.57, 17.99], [-14.97, -9.39, 18.94], [-12.97, -11.2, 19.72], [-12.97, -6.45, 19.93], [-2.99, -1.49, 20.82], [-2.99, -7.81, 21.1], [-12.97, -3.82, 21.82], [-12.97, -10.15, 22.1], [-2.99, -5.18, 22.99], [-2.99, -0.44, 23.2], [-1.0, -2.25, 23.98], [-2.98, -8.1, 24.9], [-12.99, -6.28, 25.74], [-12.96, -11.02, 25.93], [-3.06, -4.37, 26.8], [-14.99, -9.58, 27.08], [-1.03, -1.81, 27.99], [-12.98, -7.37, 28.09], [-3.03, -0.53, 29.24], [-3.04, -5.28, 29.21], [-13.06, -3.63, 30.03], [-2.86, -5.97, 53.63], [-12.98, -8.68, 53.64], [-5.92, -5.81, 51.96], [-1.94, -3.02, 51.96], [-13.91, -7.33, 51.99], [-11.99, -5.99, 51.98], [-3.85, -8.67, 51.98], [-12.97, -8.68, 50.31], [-2.88, -5.97, 50.31], [-8.86, -5.98, 49.99], [-10.97, -2.85, 49.99], [-11.96, -5.88, 48.31], [-3.88, -8.78, 48.31], [-11.91, -1.51, 48.32], [-6.01, -5.97, 48.32], [-1.84, -2.86, 48.32], [-6.98, -8.67, 46.65], [-0.88, -0.16, 46.65], [-2.87, -5.98, 46.32], [-12.97, -8.67, 46.32], [-5.95, -5.87, 44.65], [-1.91, -2.97, 44.65], [-13.91, -7.33, 44.65], [-12.01, -5.97, 44.65], [-3.83, -8.69, 44.65], [-12.97, -8.67, 42.99], [-2.87, -5.98, 42.99], [-0.88, -0.16, 42.65], [-6.98, -8.67, 42.65], [-11.94, -5.87, 40.99], [-3.9, -8.78, 40.99], [-11.91, -1.51, 40.99], [-6.02, -5.97, 40.99], [-1.84, -2.87, 40.99], [-10.97, -2.85, 39.32], [-8.86, -5.98, 39.32], [-2.87, -5.98, 38.99], [-12.97, -8.67, 38.99], [-5.97, -5.88, 37.33], [-1.91, -2.96, 37.38], [-13.91, -7.33, 37.32], [-12.0, -5.97, 37.34], [-3.84, -8.68, 37.31], [-12.96, -8.67, 35.65], [-2.89, -5.98, 35.65], [-8.79, -6.03, 35.18], [-10.96, -2.81, 35.48], [-11.91, -5.79, 33.83], [-3.91, -8.84, 33.67], [-11.9, -1.48, 33.79], [-6.03, -6.04, 33.33], [-1.82, -2.86, 33.75], [-10.84, -2.84, 32.25], [-9.0, -6.09, 31.86], [-6.86, -0.15, 53.63], [-5.0, -2.86, 53.64], [-13.9, -11.63, 51.96], [-9.92, -8.84, 51.96], [-5.92, -1.51, 51.99], [-4.01, -0.17, 51.98], [-7.85, -2.85, 51.98], [-4.98, -2.86, 50.31], [-6.87, -0.15, 50.31], [-0.88, -0.17, 49.99], [-6.98, -8.67, 49.99], [-3.97, -0.06, 48.31], [-7.88, -2.96, 48.31], [-7.92, -7.33, 48.32], [-10.01, -0.15, 48.32], [-9.82, -8.68, 48.32], [-10.97, -2.85, 46.65], [-8.86, -5.98, 46.65], [-6.86, -0.16, 46.32], [-4.98, -2.85, 46.32], [-9.94, -0.05, 44.65], [-9.89, -8.78, 44.65], [-5.92, -1.51, 44.65], [-4.02, -0.15, 44.65], [-7.82, -2.87, 44.65], [-4.98, -2.85, 42.99], [-6.86, -0.16, 42.99], [-8.86, -5.98, 42.65], [-10.97, -2.85, 42.65], [-3.95, -0.05, 40.99], [-7.9, -2.97, 40.99], [-7.92, -7.33, 40.99], [-10.01, -0.15, 40.99], [-9.82, -8.69, 40.99], [-6.98, -8.67, 39.32], [-0.88, -0.16, 39.32], [-6.86, -0.16, 38.99], [-4.98, -2.85, 38.99], [-9.95, -0.03, 37.39], [-9.85, -8.78, 37.33], [-5.92, -1.51, 37.32], [-4.02, -0.15, 37.31], [-7.82, -2.87, 37.32], [-4.96, -2.86, 35.66], [-6.86, -0.16, 35.65], [-0.94, -0.11, 35.41], [-6.95, -8.7, 35.15], [-3.95, -0.08, 33.64], [-7.84, -2.99, 33.73], [-7.94, -7.41, 33.48], [-10.0, -0.11, 33.8], [-9.86, -8.74, 33.61], [-7.06, -8.77, 31.78], [-0.85, -0.17, 32.09]], "relaxed_positions_A": [[-10.98, -9.42, 6.84], [-8.99, -11.11, 7.71], [-8.99, -6.36, 7.66], [-10.98, -1.55, 8.84], [-10.98, -7.59, 8.9], [-8.99, -3.76, 9.82], [-8.98, -10.14, 10.09], [-10.98, -5.22, 10.92], [-10.98, -0.42, 11.16], [-8.98, -2.25, 11.99], [-10.98, -8.07, 12.94], [-8.98, -6.26, 13.72], [-8.98, -11.0, 13.94], [-10.98, -4.33, 14.83], [-10.98, -9.64, 15.11], [-8.98, -2.0, 15.82], [-8.98, -7.3, 16.11], [-10.98, -0.63, 16.99], [-10.98, -5.38, 17.21], [-8.98, -3.57, 17.99], [-10.98, -9.39, 18.94], [-8.98, -11.2, 19.72], [-8.98, -6.45, 19.93], [-10.98, -1.49, 20.82], [-10.98, -7.81, 21.1], [-8.98, -3.82, 21.82], [-8.98, -10.15, 22.1], [-10.98, -5.18, 22.99], [-10.98, -0.44, 23.2], [-8.98, -2.25, 23.98], [-10.99, -8.08, 24.91], [-8.99, -6.24, 25.7], [-9.01, -11.05, 25.99], [-11.02, -4.31, 26.76], [-10.99, -9.59, 27.07], [-8.98, -1.77, 27.82], [-9.01, -7.31, 28.07], [-10.96, -0.62, 29.13], [-11.0, -5.33, 29.11], [-8.95, -3.6, 29.87], [-6.99, -9.42, 6.84], [-5.0, -11.11, 7.71], [-5.0, -6.36, 7.66], [-6.99, -1.55, 8.84], [-6.99, -7.59, 8.9], [-4.99, -3.76, 9.82], [-4.99, -10.14, 10.09], [-6.99, -5.22, 10.92], [-6.99, -0.42, 11.16], [-4.99, -2.25, 11.99], [-6.99, -8.07, 12.94], [-4.99, -6.26, 13.72], [-4.99, -11.0, 13.94], [-6.99, -4.33, 14.83], [-6.99, -9.64, 15.11], [-4.99, -2.0, 15.82], [-4.99, -7.3, 16.11], [-6.99, -0.63, 16.99], [-6.99, -5.38, 17.21], [-4.99, -3.57, 17.99], [-6.99, -9.39, 18.94], [-4.99, -11.2, 19.72], [-4.99, -6.45, 19.93], [-6.99, -1.49, 20.82], [-6.99, -7.81, 21.1], [-4.99, -3.82, 21.82], [-4.99, -10.15, 22.1], [-6.99, -5.18, 22.99], [-6.99, -0.44, 23.2], [-4.99, -2.25, 23.98], [-7.05, -8.1, 24.9], [-5.02, -6.26, 25.71], [-5.03, -11.02, 25.98], [-6.96, -4.39, 26.77], [-7.01, -9.57, 27.1], [-5.01, -1.76, 27.98], [-5.02, -7.42, 28.02], [-7.04, -0.55, 29.19], [-7.01, -5.36, 29.17], [-5.02, -3.58, 30.04], [-14.97, -9.42, 6.84], [-12.98, -11.11, 7.71], [-12.98, -6.36, 7.66], [-2.99, -1.55, 8.84], [-3.0, -7.59, 8.9], [-12.98, -3.76, 9.82], [-12.97, -10.14, 10.09], [-3.0, -5.22, 10.92], [-3.0, -0.42, 11.16], [-1.0, -2.25, 11.99], [-2.99, -8.07, 12.94], [-12.97, -6.26, 13.72], [-12.97, -11.0, 13.94], [-2.99, -4.33, 14.83], [-14.97, -9.64, 15.11], [-1.0, -2.0, 15.82], [-12.97, -7.3, 16.11], [-2.99, -0.63, 16.99], [-2.99, -5.38, 17.21], [-12.97, -3.57, 17.99], [-14.97, -9.39, 18.94], [-12.97, -11.2, 19.72], [-12.97, -6.45, 19.93], [-2.99, -1.49, 20.82], [-2.99, -7.81, 21.1], [-12.97, -3.82, 21.82], [-12.97, -10.15, 22.1], [-2.99, -5.18, 22.99], [-2.99, -0.44, 23.2], [-1.0, -2.25, 23.98], [-2.99, -8.12, 24.89], [-13.01, -6.27, 25.7], [-12.97, -11.01, 25.95], [-3.06, -4.37, 26.77], [-15.0, -9.59, 27.07], [-1.04, -1.8, 27.95], [-12.99, -7.33, 28.06], [-3.02, -0.53, 29.23], [-3.04, -5.27, 29.18], [-13.07, -3.62, 29.99], [-2.85, -5.97, 53.6], [-12.97, -8.68, 53.61], [-5.91, -5.81, 51.93], [-1.93, -3.02, 51.93], [-13.9, -7.33, 51.95], [-11.98, -5.99, 51.95], [-3.84, -8.67, 51.94], [-12.95, -8.68, 50.28], [-2.86, -5.97, 50.28], [-8.85, -5.99, 49.95], [-10.96, -2.85, 49.95], [-11.94, -5.88, 48.28], [-3.87, -8.78, 48.28], [-11.9, -1.51, 48.28], [-6.0, -5.97, 48.28], [-1.83, -2.86, 48.28], [-6.97, -8.67, 46.62], [-0.87, -0.16, 46.62], [-2.86, -5.98, 46.28], [-12.96, -8.67, 46.28], [-5.94, -5.87, 44.62], [-1.9, -2.97, 44.62], [-13.9, -7.33, 44.62], [-11.99, -5.97, 44.62], [-3.82, -8.69, 44.62], [-12.95, -8.67, 42.95], [-2.86, -5.98, 42.96], [-0.86, -0.16, 42.62], [-6.97, -8.67, 42.62], [-11.92, -5.87, 40.96], [-3.89, -8.78, 40.95], [-11.9, -1.51, 40.95], [-6.01, -5.97, 40.95], [-1.82, -2.87, 40.95], [-10.96, -2.85, 39.29], [-8.85, -5.98, 39.29], [-2.86, -5.98, 38.95], [-12.96, -8.67, 38.95], [-5.97, -5.89, 37.27], [-1.88, -2.95, 37.33], [-13.9, -7.32, 37.29], [-11.99, -5.97, 37.3], [-3.83, -8.67, 37.29], [-12.95, -8.66, 35.63], [-2.87, -5.98, 35.63], [-8.82, -6.02, 35.24], [-10.92, -2.83, 35.48], [-11.9, -5.77, 33.74], [-3.92, -8.85, 33.65], [-11.88, -1.47, 33.82], [-6.01, -6.04, 33.5], [-1.8, -2.85, 33.79], [-10.83, -2.79, 32.24], [-8.9, -6.03, 31.95], [-6.84, -0.15, 53.6], [-4.98, -2.86, 53.61], [-13.89, -11.63, 51.93], [-9.91, -8.84, 51.93], [-5.91, -1.51, 51.95], [-4.0, -0.17, 51.95], [-7.83, -2.85, 51.94], [-4.97, -2.86, 50.28], [-6.86, -0.16, 50.28], [-0.87, -0.17, 49.95], [-6.96, -8.67, 49.95], [-3.96, -0.06, 48.28], [-7.86, -2.96, 48.28], [-7.91, -7.33, 48.28], [-9.99, -0.15, 48.28], [-9.81, -8.68, 48.28], [-10.96, -2.85, 46.62], [-8.85, -5.98, 46.62], [-6.85, -0.16, 46.28], [-4.97, -2.85, 46.28], [-9.93, -0.05, 44.62], [-9.88, -8.78, 44.62], [-5.91, -1.51, 44.62], [-4.01, -0.15, 44.62], [-7.81, -2.87, 44.62], [-4.97, -2.85, 42.95], [-6.85, -0.16, 42.96], [-8.85, -5.98, 42.62], [-10.96, -2.85, 42.62], [-3.94, -0.05, 40.96], [-7.89, -2.97, 40.95], [-7.91, -7.33, 40.95], [-10.0, -0.15, 40.95], [-9.81, -8.69, 40.95], [-6.97, -8.67, 39.29], [-0.87, -0.16, 39.29], [-6.85, -0.16, 38.95], [-4.97, -2.85, 38.95], [-9.94, -0.04, 37.34], [-9.84, -8.79, 37.27], [-5.91, -1.51, 37.29], [-4.01, -0.15, 37.29], [-7.81, -2.87, 37.29], [-4.95, -2.86, 35.64], [-6.85, -0.16, 35.63], [-0.93, -0.1, 35.44], [-6.95, -8.74, 35.22], [-3.94, -0.08, 33.55], [-7.81, -2.99, 33.63], [-7.93, -7.39, 33.56], [-9.98, -0.11, 33.83], [-9.85, -8.72, 33.62], [-7.04, -8.72, 31.86], [-0.84, -0.17, 32.13]], "largest_force_eV_per_A": 0.017}, "notes_on_the_results": {"warnings": ["Cs₂PtCl₆'s bare levels, and so the dipole, are those of its partly filled plane, and may be far from a real surface's. So may the line-up, where the crystals hardly bond."]}, "run_times": ["structure search with the learned potential PET-MAD and D3 (228 atoms): 369 s on 16 vCPUs (AMD EPYC).", "r²SCAN+rVV10 potentials and edges of a bulk crystal in our DFT code, 2 runs (9 to 20 atoms): 8 to 27 s each on 16 vCPUs (AMD EPYC).", "HSE06 band edges of a bulk crystal in our DFT code, 2 runs (9 to 20 atoms): 10 to 43 s each on 16 vCPUs (AMD EPYC).", "r²SCAN+rVV10 relaxation of a slab in our DFT code, 3 runs (108 to 228 atoms): 201 to 1,649 s each on 16 vCPUs (AMD EPYC, Intel Xeon).", "r²SCAN+rVV10 single point of a slab in our DFT code, 3 runs (108 to 228 atoms): 59 to 1,001 s each on 16 vCPUs (Intel Xeon)."]}